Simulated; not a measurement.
{"material": "P6/mmm TaB₂(0001) on P2₁3 ZrOS(110)", "family": "metals on semiconductors and insulators", "design": {"substrate": "ZrOS", "film": "TaB2", "fit": 1}, "method": "One abrupt interface between two stoichiometric slabs in vacuum, at 0 K, with the film strained to the substrate. Indices are on the axes of each space group's standard setting. Each crystal was relaxed beforehand in r²SCAN+rVV10 in VASP. The learned potential PET-MAD ranked its faces and endings, and with D3 chose the arrangement, and but for magnetic metals and some other magnets set the film's thinning and inner displacements and each slab's far face, which DFT holds as they are. r²SCAN+rVV10 in our DFT code (PAW, 480 eV, dipole correction) relaxed up to 6 Å on each side of the interface, and the same atoms of each slab alone, for up to three pairs of endings. The values are those of the pair with the highest work of separation less the cost of its two cuts, which is the potential's less what the bare slabs gain in DFT. Band edges are those of the unstrained bulk crystals in HSE06, plus any spin–orbit shift from r²SCAN in VASP, lined up by the atoms' potentials in each slab's middle, and followed to the interface along any field there.", "check_against_measurements": {"summary": "The barriers were compared with published measurements on 249 pairs, whatever face was measured and with a pair's two barriers related by its measured gap, and were 0.45 eV off for electrons and 0.53 for holes (root mean square), with the largest misses on wide gaps. Their differences between two substrates under one metal beat predicting none, though for electrons only narrowly without the gaps of over 5 eV, but those between two metals on one substrate didn't: they were 0.44 eV off against 0.38, though 70% of those measured at 0.2 eV or more had the right sign. The works were compared with those of 62 pairs, mostly from liquid drops on ceramics or glass and then raised by 28% (the median by which the solid metals' calculated surface energies exceed their liquids' measured surface tensions), and were 0.76 J/m² too high on average, most of all on nitrides, SiC and diamond, and their differences were worse than predicting none (1.04 against 0.54 J/m²). The dipole is unchecked. Where two metals' barriers were calculated to differ by 0.65 eV or more, the measured difference was typically a third of that, so a ranking of metals is the calculation's, and may not hold in real contacts. The 25 electron barriers that were calculated at 0.6 eV or less, with 1.5 eV or more for holes, were 0.5 eV too low on average. About a fifth of the library was added after this comparison: most of its magnets, ordered alloys and semimetals, every crystal of over 24 atoms, and those with Pr, Nd or a noble gas. Eleven electron barriers with those metals, seven of them Cr's, were then 0.77 eV off, or 0.43 without Cr on BN, which was 2.2 eV too low. Three more were stopped unfinished.", "properties": {"electron barrier": {"bar": "missed, with an error in a change of substrate of 0.63 eV, against a bar of 0.40 and 1.31 for predicting no change", "least_change_taken_as_resolved": "0.65 eV"}, "hole barrier": {"bar": "missed, with an error in a change of substrate of 0.80 eV, against a bar of 0.40 and 1.71 for predicting no change", "least_change_taken_as_resolved": "0.8 eV"}}, "failed": {"a barrier's change between two metals on one substrate": "an error of 0.44 eV, against a bar of 0.40 and 0.38 for predicting no change", "work of separation": "an error in a change of 1.04 J/m², against a bar of 0.45 and 0.54 for predicting no change"}}, "known_limit": "Against measurements of liquid metals on crystals with a gap, this method's works of separation did worse than predicting no change. They are those of ideal, clean faces, and can be many times the measured ones, above all on diamond, SiC and nitrides.", "warnings": ["Nothing tests how far the two crystals would react in time, or whether this interface could be grown. Other faces, endings or oxygen contents can give very different values."], "caution": "Some of these results are doubtful; see the notes after them.", "substrate": {"formula": "ZrOS", "space_group": "P2_13", "lattice_lengths_A": [5.708, 5.708, 5.708], "face": "(110)", "cells_in_the_ending": 1, "outer_planes_before_relaxing": "S, ZrOS at 0.7 Å, ZrO at 1.3 Å, ZrO at 2.0 Å", "on_the_relaxed_bare_face": "each element's outermost atom lies at a depth of 0.0 Å for S, 0.8 Å for O and 1.0 Å for Zr", "hse06_gap_eV": 3.48, "r2scan_rvv10_gap_without_spin_orbit_coupling_eV": 2.82, "spin_orbit_coupling_included": true, "bare_ionisation_energy_eV": 7.02, "bare_electron_affinity_eV": 3.54}, "film": {"formula": "TaB2", "space_group": "P6/mmm", "lattice_lengths_A": [3.082, 3.082, 3.31], "face": "(0001)", "cells_in_the_ending": 1, "outer_planes_before_relaxing": "Ta, B₂ at 1.7 Å", "on_the_relaxed_bare_face": "each element's outermost atom lies at a depth of 0.0 Å for Ta and 1.5 Å for B", "note": "The lattice lengths are the unstrained crystal's, and the bare levels the strained film's.", "bare_work_function_eV": 4.88}, "fit": "11 cells of TaB₂(0001) on 2 of ZrOS(110), with [5-4-10] along [1-10], in 92.2 Å² and 252 atoms; the film is strained by +4.2% and −2.3% in the plane and −0.6% along its normal", "values": {"electron_barrier_eV": 0.63, "hole_barrier_eV": 2.85, "work_of_separation_J_per_m2": 2.27, "shortest_distance_across_A": 2.16, "interface_dipole_eV": 0.71}, "standard_errors": {}, "definitions": {"electron_barrier_eV": "The substrate's conduction edge less the Fermi level.", "hole_barrier_eV": "The Fermi level less the substrate's valence edge.", "work_of_separation_J_per_m2": "The energy to part the interface into two relaxed slabs, with the film still strained.", "shortest_distance_across_A": "The shortest distance between an atom of the substrate and one of the film.", "interface_dipole_eV": "How far joining raises the film's levels against the substrate's, from where a common vacuum level puts them."}, "search": ["the learned potential PET-MAD, with D3's dispersion, relaxed 32 placings of 2 pairs of endings, and has a work of separation of 2.53 J/m² for this one", "ZrOS ends, before relaxing and in one cell of its face, in S, ZrOS at 0.7 Å, ZrO at 1.3 Å, ZrO at 2.0 Å", "TaB₂ ends, before relaxing and in one cell of its face, in Ta, B₂ at 1.7 Å"], "other_endings": ["in the same DFT with TaB₂ ending in B₂, Ta at 1.7 Å, which ranks 1.31 J/m² behind: electron barrier 1.30 eV, hole barrier 2.19 eV, dipole +1.43 eV and work of separation 0.93 J/m², with a bare work function of 6.27 eV for TaB₂ and B–S nearest across (its joined cell's furthest atom, of S, moved 0.38 Å)"], "bonding": "shortest distance across 2.16 Å (Ta–O, the film's atom first); contacts within 1.17 times their covalent radii and 0.7 Å of both atoms' shortest: Ta–O 4.3 per nm² at 2.16–2.26 Å, Ta–S 9.8 per nm² at 2.39–2.68 Å, Ta–Zr 5.4 per nm² at 2.94–3.30 Å", "structure": {"cell_A": [[0.0, 8.072, 0.0], [-11.416, 0.0, 0.0], [0.0, 0.0, 46.08]], "symbols": "S Zr O S Zr O O Zr Zr O S S S Zr O S Zr O O Zr Zr O S S S Zr O S Zr O O Zr Zr O S S S Zr O S Zr O O Zr Zr O S S S Zr O S Zr O O Zr Zr O S S S Zr O S Zr O O Zr Zr O S S S Zr O S Zr O O Zr Zr O S S S Zr O S Zr O O Zr Zr O S S S Zr O S Zr O O Zr Zr O S S S Zr O S Zr O O Zr Zr O S S B B Ta B B Ta B B Ta B B Ta B B Ta B B Ta B B Ta B B Ta B B Ta B B Ta B B Ta B B Ta B B Ta B B Ta B B Ta B B Ta B B Ta B B Ta B B Ta B B Ta B B Ta B B Ta B B Ta B B Ta B B Ta B B Ta B B Ta B B Ta B B Ta B B Ta B B Ta B B Ta B B Ta B B Ta B B Ta B B Ta B B Ta B B Ta B B Ta B B Ta B B Ta B B Ta B B Ta B B Ta", "substrate_atoms": 120, "positions_from_the_learned_potential_A": [[-0.58, 6.31, 6.79], [-0.98, 0.52, 7.81], [-3.36, 5.16, 7.56], [-5.43, 2.59, 7.28], [-1.86, 4.04, 8.12], [-2.5, 1.99, 8.1], [-5.07, 8.05, 8.83], [-4.64, 5.97, 8.83], [-3.89, 1.51, 9.53], [-0.54, 4.8, 9.49], [-2.39, 7.42, 9.58], [-3.32, 4.02, 10.23], [-0.5, 2.03, 10.83], [-1.0, 4.63, 11.54], [-3.4, 1.27, 11.55], [-5.23, 6.72, 11.54], [-1.83, 0.0, 12.12], [-2.31, 6.05, 12.31], [-5.17, 4.04, 12.8], [-4.69, 2.02, 12.99], [-3.88, 5.48, 13.56], [-0.54, 0.76, 13.56], [-2.38, 3.37, 13.56], [-3.33, 0.0, 14.23], [-0.47, 6.05, 14.91], [-1.02, 0.57, 15.58], [-3.39, 5.29, 15.58], [-5.24, 2.69, 15.58], [-1.83, 4.04, 16.15], [-2.31, 2.02, 16.34], [-5.17, 0.0, 16.84], [-4.69, 6.05, 17.03], [-3.88, 1.45, 17.6], [-0.54, 4.8, 17.6], [-2.38, 7.4, 17.6], [-3.33, 4.04, 18.27], [-0.47, 2.02, 18.95], [-1.02, 4.61, 19.62], [-3.39, 1.25, 19.62], [-5.24, 6.72, 19.62], [-1.83, 0.0, 20.19], [-2.31, 6.05, 20.38], [-5.17, 4.04, 20.87], [-4.7, 2.02, 21.01], [-3.9, 5.51, 21.58], [-0.52, 0.75, 21.62], [-2.4, 3.33, 21.6], [-3.36, 8.06, 22.41], [-0.53, 5.95, 23.11], [-0.99, 0.52, 23.56], [-3.43, 5.3, 23.62], [-5.17, 2.69, 23.63], [-1.93, 3.93, 23.97], [-2.2, 1.93, 24.41], [-5.41, 0.01, 25.33], [-4.74, 6.09, 25.09], [-3.88, 1.42, 25.51], [-0.24, 5.0, 26.57], [-2.4, 7.26, 26.11], [-3.38, 4.04, 26.23], [-6.29, 6.31, 6.79], [-6.69, 0.52, 7.81], [-9.07, 5.16, 7.56], [-11.14, 2.59, 7.28], [-7.57, 4.04, 8.12], [-8.2, 1.99, 8.1], [-10.78, 8.05, 8.83], [-10.35, 5.97, 8.83], [-9.59, 1.51, 9.53], [-6.25, 4.8, 9.49], [-8.1, 7.42, 9.58], [-9.03, 4.02, 10.23], [-6.21, 2.03, 10.83], [-6.71, 4.63, 11.54], [-9.11, 1.27, 11.55], [-10.94, 6.72, 11.54], [-7.54, 0.0, 12.12], [-8.02, 6.05, 12.31], [-10.88, 4.04, 12.8], [-10.39, 2.02, 12.99], [-9.58, 5.48, 13.56], [-6.25, 0.76, 13.56], [-8.09, 3.37, 13.56], [-9.03, 0.0, 14.23], [-6.18, 6.05, 14.91], [-6.73, 0.57, 15.58], [-9.1, 5.29, 15.58], [-10.94, 2.69, 15.58], [-7.54, 4.04, 16.15], [-8.02, 2.02, 16.34], [-10.88, 0.0, 16.84], [-10.39, 6.05, 17.03], [-9.58, 1.45, 17.6], [-6.25, 4.8, 17.6], [-8.09, 7.4, 17.6], [-9.03, 4.04, 18.27], [-6.18, 2.02, 18.95], [-6.73, 4.61, 19.62], [-9.1, 1.25, 19.62], [-10.94, 6.72, 19.62], [-7.54, 0.0, 20.19], [-8.02, 6.05, 20.38], [-10.88, 4.04, 20.87], [-10.37, 2.03, 21.02], [-9.58, 5.48, 21.62], [-6.25, 0.78, 21.64], [-8.07, 3.37, 21.59], [-9.05, 0.0, 22.37], [-6.19, 6.11, 22.93], [-6.7, 0.55, 23.62], [-9.11, 5.2, 23.66], [-10.97, 2.73, 23.7], [-7.41, 4.07, 24.07], [-7.88, 2.02, 24.31], [-11.04, 7.98, 24.91], [-10.34, 6.03, 25.16], [-9.55, 1.32, 25.43], [-6.29, 4.96, 25.68], [-8.18, 7.26, 25.6], [-8.66, 3.74, 26.23], [-4.07, 7.61, 39.29], [-5.47, 6.37, 39.29], [-3.73, 5.89, 37.68], [-4.08, 7.6, 36.05], [-5.47, 6.38, 36.05], [-3.73, 5.89, 34.42], [-4.08, 7.6, 32.78], [-5.47, 6.38, 32.78], [-3.75, 5.88, 31.12], [-4.09, 7.6, 29.5], [-5.47, 6.37, 29.44], [-3.7, 5.89, 27.95], [-6.15, 1.74, 39.29], [-7.55, 0.5, 39.29], [-5.81, 0.02, 37.68], [-6.15, 1.73, 36.05], [-7.55, 0.5, 36.05], [-5.81, 0.02, 34.42], [-6.15, 1.73, 32.78], [-7.54, 0.51, 32.78], [-5.82, 0.0, 31.12], [-6.16, 1.72, 29.5], [-7.52, 0.48, 29.48], [-5.76, 0.06, 27.89], [-5.11, 4.67, 39.29], [-6.51, 3.43, 39.29], [-4.77, 2.95, 37.68], [-5.11, 4.67, 36.05], [-6.51, 3.44, 36.05], [-4.77, 2.95, 34.42], [-5.11, 4.67, 32.78], [-6.51, 3.44, 32.78], [-4.78, 2.96, 31.13], [-5.13, 4.67, 29.47], [-6.51, 3.46, 29.47], [-4.74, 2.9, 28.0], [-9.26, 1.0, 39.29], [-10.66, 7.83, 39.29], [-8.92, 7.36, 37.68], [-9.26, 1.0, 36.05], [-10.66, 7.84, 36.05], [-8.92, 7.36, 34.42], [-9.27, 1.0, 32.78], [-10.66, 7.84, 32.78], [-8.9, 7.35, 31.12], [-9.26, 1.0, 29.54], [-10.67, 7.83, 29.53], [-8.95, 7.41, 27.94], [-8.22, 3.94, 39.29], [-9.62, 2.7, 39.29], [-7.89, 2.22, 37.68], [-8.23, 3.94, 36.05], [-9.62, 2.71, 36.05], [-7.89, 2.22, 34.42], [-8.23, 3.93, 32.78], [-9.62, 2.71, 32.78], [-7.88, 2.23, 31.12], [-8.21, 3.96, 29.49], [-9.63, 2.71, 29.53], [-7.92, 2.22, 28.02], [-7.19, 6.87, 39.29], [-8.58, 5.63, 39.29], [-6.85, 5.15, 37.68], [-7.19, 6.87, 36.05], [-8.58, 5.64, 36.05], [-6.85, 5.16, 34.42], [-7.19, 6.87, 32.78], [-8.58, 5.64, 32.78], [-6.85, 5.16, 31.12], [-7.17, 6.85, 29.41], [-8.56, 5.65, 29.44], [-6.77, 5.11, 27.75], [-0.96, 0.27, 39.29], [-2.36, 7.1, 39.29], [-0.62, 6.62, 37.68], [-0.96, 0.27, 36.05], [-2.36, 7.11, 36.05], [-0.62, 6.62, 34.42], [-0.96, 0.26, 32.78], [-2.36, 7.11, 32.78], [-0.62, 6.62, 31.15], [-0.96, 0.27, 29.57], [-2.36, 7.1, 29.55], [-0.64, 6.61, 27.98], [-11.34, 3.21, 39.29], [-1.32, 1.96, 39.29], [-11.0, 1.48, 37.68], [-11.34, 3.2, 36.05], [-1.32, 1.97, 36.05], [-11.0, 1.49, 34.42], [-11.34, 3.2, 32.78], [-1.32, 1.97, 32.78], [-11.0, 1.48, 31.16], [-11.34, 3.2, 29.57], [-1.33, 1.98, 29.56], [-11.02, 1.47, 28.09], [-10.3, 6.14, 39.29], [-0.28, 4.9, 39.29], [-9.96, 4.42, 37.68], [-10.3, 6.14, 36.05], [-0.28, 4.91, 36.05], [-9.96, 4.42, 34.42], [-10.3, 6.14, 32.78], [-0.28, 4.91, 32.78], [-9.95, 4.43, 31.13], [-10.3, 6.15, 29.53], [-0.31, 4.91, 29.58], [-10.08, 4.44, 28.01], [-3.03, 2.47, 39.29], [-4.43, 1.23, 39.29], [-2.7, 0.75, 37.68], [-3.04, 2.47, 36.05], [-4.43, 1.24, 36.05], [-2.7, 0.75, 34.42], [-3.04, 2.47, 32.78], [-4.43, 1.24, 32.78], [-2.7, 0.75, 31.15], [-3.03, 2.48, 29.54], [-4.44, 1.22, 29.53], [-2.66, 0.75, 28.07], [-2.0, 5.41, 39.29], [-3.39, 4.17, 39.29], [-1.66, 3.69, 37.68], [-2.0, 5.4, 36.05], [-3.39, 4.17, 36.05], [-1.66, 3.69, 34.42], [-2.0, 5.4, 32.78], [-3.39, 4.18, 32.78], [-1.67, 3.69, 31.15], [-2.0, 5.4, 29.52], [-3.39, 4.17, 29.51], [-1.6, 3.68, 27.96]], "relaxed_positions_A": [[-0.58, 6.31, 6.79], [-0.98, 0.52, 7.81], [-3.36, 5.16, 7.56], [-5.43, 2.59, 7.28], [-1.86, 4.04, 8.12], [-2.5, 1.99, 8.1], [-5.07, 8.05, 8.83], [-4.64, 5.97, 8.83], [-3.89, 1.51, 9.53], [-0.54, 4.8, 9.49], [-2.39, 7.42, 9.58], [-3.32, 4.02, 10.23], [-0.5, 2.03, 10.83], [-1.0, 4.63, 11.54], [-3.4, 1.27, 11.55], [-5.23, 6.72, 11.54], [-1.83, 0.0, 12.12], [-2.31, 6.05, 12.31], [-5.17, 4.04, 12.8], [-4.69, 2.02, 12.99], [-3.88, 5.48, 13.56], [-0.54, 0.76, 13.56], [-2.38, 3.37, 13.56], [-3.33, 0.0, 14.23], [-0.47, 6.05, 14.91], [-1.02, 0.57, 15.58], [-3.39, 5.29, 15.58], [-5.24, 2.69, 15.58], [-1.83, 4.04, 16.15], [-2.31, 2.02, 16.34], [-5.17, 0.0, 16.84], [-4.69, 6.05, 17.03], [-3.88, 1.45, 17.6], [-0.54, 4.8, 17.6], [-2.38, 7.4, 17.6], [-3.33, 4.04, 18.27], [-0.47, 2.02, 18.95], [-1.02, 4.61, 19.62], [-3.39, 1.25, 19.62], [-5.24, 6.72, 19.62], [-1.83, 0.0, 20.19], [-2.31, 6.05, 20.38], [-5.17, 4.04, 20.87], [-4.71, 2.01, 21.04], [-3.89, 5.49, 21.64], [-0.52, 0.71, 21.6], [-2.41, 3.32, 21.58], [-3.36, 8.05, 22.34], [-0.53, 5.88, 23.15], [-1.02, 0.47, 23.58], [-3.45, 5.29, 23.65], [-5.17, 2.69, 23.65], [-1.96, 3.87, 24.03], [-2.24, 1.86, 24.38], [-5.33, -0.01, 25.23], [-4.77, 6.05, 25.16], [-3.9, 1.44, 25.58], [-0.16, 5.06, 26.68], [-2.36, 7.33, 26.15], [-3.28, 4.07, 26.26], [-6.29, 6.31, 6.79], [-6.69, 0.52, 7.81], [-9.07, 5.16, 7.56], [-11.14, 2.59, 7.28], [-7.57, 4.04, 8.12], [-8.2, 1.99, 8.1], [-10.78, 8.05, 8.83], [-10.35, 5.97, 8.83], [-9.59, 1.51, 9.53], [-6.25, 4.8, 9.49], [-8.1, 7.42, 9.58], [-9.03, 4.02, 10.23], [-6.21, 2.03, 10.83], [-6.71, 4.63, 11.54], [-9.11, 1.27, 11.55], [-10.94, 6.72, 11.54], [-7.54, 0.0, 12.12], [-8.02, 6.05, 12.31], [-10.88, 4.04, 12.8], [-10.39, 2.02, 12.99], [-9.58, 5.48, 13.56], [-6.25, 0.76, 13.56], [-8.09, 3.37, 13.56], [-9.03, 0.0, 14.23], [-6.18, 6.05, 14.91], [-6.73, 0.57, 15.58], [-9.1, 5.29, 15.58], [-10.94, 2.69, 15.58], [-7.54, 4.04, 16.15], [-8.02, 2.02, 16.34], [-10.88, 0.0, 16.84], [-10.39, 6.05, 17.03], [-9.58, 1.45, 17.6], [-6.25, 4.8, 17.6], [-8.09, 7.4, 17.6], [-9.03, 4.04, 18.27], [-6.18, 2.02, 18.95], [-6.73, 4.61, 19.62], [-9.1, 1.25, 19.62], [-10.94, 6.72, 19.62], [-7.54, 0.0, 20.19], [-8.02, 6.05, 20.38], [-10.88, 4.04, 20.87], [-10.39, 2.02, 21.06], [-9.57, 5.46, 21.68], [-6.26, 0.77, 21.64], [-8.08, 3.36, 21.59], [-9.05, -0.02, 22.32], [-6.19, 6.07, 22.95], [-6.71, 0.53, 23.66], [-9.1, 5.19, 23.67], [-10.99, 2.65, 23.63], [-7.43, 4.04, 24.18], [-7.9, 1.99, 24.27], [-11.02, 7.93, 24.86], [-10.29, 6.02, 25.24], [-9.6, 1.27, 25.43], [-6.36, 4.97, 25.77], [-8.16, 7.28, 25.57], [-8.89, 3.59, 26.16], [-3.97, 7.7, 39.38], [-5.37, 6.46, 39.38], [-3.63, 5.98, 37.76], [-3.97, 7.69, 36.13], [-5.37, 6.46, 36.13], [-3.63, 5.98, 34.51], [-3.97, 7.69, 32.86], [-5.37, 6.47, 32.86], [-3.63, 5.97, 31.24], [-3.99, 7.69, 29.56], [-5.36, 6.45, 29.54], [-3.6, 5.98, 28.02], [-6.05, 1.83, 39.38], [-7.44, 0.59, 39.38], [-5.71, 0.11, 37.76], [-6.05, 1.82, 36.13], [-7.44, 0.59, 36.13], [-5.71, 0.11, 34.51], [-6.05, 1.82, 32.86], [-7.44, 0.6, 32.86], [-5.7, 0.1, 31.23], [-6.06, 1.82, 29.57], [-7.43, 0.58, 29.53], [-5.69, 0.12, 28.02], [-5.01, 4.76, 39.38], [-6.41, 3.52, 39.38], [-4.67, 3.04, 37.76], [-5.01, 4.76, 36.13], [-6.41, 3.53, 36.13], [-4.67, 3.04, 34.51], [-5.01, 4.76, 32.86], [-6.4, 3.53, 32.86], [-4.68, 3.05, 31.23], [-5.02, 4.75, 29.54], [-6.4, 3.54, 29.54], [-4.64, 2.99, 28.07], [-9.16, 1.09, 39.38], [-10.56, 7.92, 39.38], [-8.82, 7.44, 37.76], [-9.16, 1.09, 36.13], [-10.56, 7.93, 36.13], [-8.82, 7.45, 34.51], [-9.16, 1.09, 32.86], [-10.56, 7.93, 32.86], [-8.81, 7.45, 31.23], [-9.15, 1.09, 29.56], [-10.55, 7.92, 29.56], [-8.8, 7.47, 27.96], [-8.12, 4.03, 39.38], [-9.52, 2.79, 39.38], [-7.78, 2.31, 37.76], [-8.13, 4.02, 36.13], [-9.52, 2.8, 36.13], [-7.78, 2.31, 34.51], [-8.13, 4.02, 32.86], [-9.52, 2.8, 32.86], [-7.79, 2.31, 31.23], [-8.08, 4.05, 29.56], [-9.52, 2.8, 29.57], [-7.81, 2.35, 28.06], [-7.08, 6.96, 39.38], [-8.48, 5.72, 39.38], [-6.75, 5.24, 37.76], [-7.09, 6.96, 36.13], [-8.48, 5.73, 36.13], [-6.75, 5.24, 34.51], [-7.09, 6.96, 32.86], [-8.48, 5.73, 32.86], [-6.75, 5.25, 31.22], [-7.07, 6.96, 29.51], [-8.45, 5.75, 29.51], [-6.66, 5.24, 27.93], [-0.86, 0.36, 39.38], [-2.25, 7.19, 39.38], [-0.52, 6.71, 37.76], [-0.86, 0.36, 36.13], [-2.25, 7.2, 36.13], [-0.52, 6.71, 34.51], [-0.86, 0.35, 32.86], [-2.25, 7.2, 32.86], [-0.53, 6.71, 31.24], [-0.85, 0.37, 29.63], [-2.25, 7.18, 29.61], [-0.55, 6.7, 28.03], [-11.23, 3.3, 39.38], [-1.22, 2.05, 39.38], [-10.9, 1.57, 37.76], [-11.24, 3.29, 36.13], [-1.22, 2.06, 36.13], [-10.9, 1.58, 34.51], [-11.24, 3.29, 32.86], [-1.22, 2.06, 32.86], [-10.88, 1.59, 31.23], [-11.23, 3.3, 29.61], [-1.24, 2.08, 29.61], [-10.93, 1.57, 28.14], [-10.2, 6.23, 39.38], [-0.18, 4.99, 39.38], [-9.86, 4.51, 37.76], [-10.2, 6.23, 36.13], [-0.18, 5.0, 36.13], [-9.86, 4.51, 34.51], [-10.2, 6.22, 32.86], [-0.18, 5.0, 32.86], [-9.85, 4.52, 31.22], [-10.17, 6.25, 29.57], [-0.21, 5.0, 29.62], [-9.93, 4.55, 28.08], [-2.93, 2.56, 39.38], [-4.33, 1.32, 39.38], [-2.6, 0.84, 37.76], [-2.94, 2.56, 36.13], [-4.33, 1.33, 36.13], [-2.6, 0.84, 34.51], [-2.94, 2.56, 32.86], [-4.33, 1.33, 32.86], [-2.61, 0.84, 31.25], [-2.95, 2.57, 29.6], [-4.34, 1.31, 29.58], [-2.56, 0.82, 28.13], [-1.89, 5.5, 39.38], [-3.29, 4.26, 39.38], [-1.56, 3.78, 37.76], [-1.9, 5.49, 36.13], [-3.29, 4.26, 36.13], [-1.56, 3.78, 34.51], [-1.9, 5.49, 32.86], [-3.29, 4.26, 32.86], [-1.57, 3.77, 31.24], [-1.89, 5.48, 29.57], [-3.27, 4.26, 29.57], [-1.5, 3.77, 27.98]], "largest_force_eV_per_A": 0.053}, "notes_on_the_results": {"warnings": ["The crystals have begun to react or mix, and the values include that. These atoms have lost at least half of their shortest bonds to their own crystal, and are bonded to the other: 1 O of ZrOS (from Zr to Ta)."]}, "run_times": ["structure search with the learned potential PET-MAD and D3 (252 atoms): 550 s on 16 vCPUs (AMD EPYC).", "r²SCAN+rVV10 potentials and edges of a bulk crystal in our DFT code (12 atoms): 5 s on 16 vCPUs (AMD EPYC).", "HSE06 band edges of a bulk crystal in our DFT code (12 atoms): 12 s on 16 vCPUs (AMD EPYC).", "r²SCAN+rVV10 relaxation of a slab in our DFT code, 5 runs (120 to 252 atoms): 52 to 590 s each on 16 vCPUs (AMD EPYC, Intel Xeon).", "r²SCAN+rVV10 single point of a slab in our DFT code, 2 runs (252 atoms): 275 to 633 s each on 60 vCPUs (Intel Xeon).", "r²SCAN+rVV10 single point of a slab in our DFT code, 3 runs (120 to 132 atoms): 112 to 254 s each on 16 vCPUs (Intel Xeon)."]}